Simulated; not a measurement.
{"formula": "La2Ni6Al", "space_group": "P-3m1", "property": "plasma frequency and Fermi velocity", "method": {"name": "r²SCAN", "program": "The DFT code and BoltzTraP2 26.3.1", "known_error": "In our tests on 28 metals, its plasma frequencies missed the measured ones by 13% in the median and were mostly too high, most of all in the magnets Fe and FeSn, at 1.7 and 2.6 times the measured."}, "notes": ["BoltzTraP2 interpolated the bands from 465 irreducible k-points. The sums over the Fermi surface are at 300 K, without spin–orbit coupling. The plasma frequency is Drude's, unscreened. All electrons are taken to have one mean free path λ, which isn't calculated. Correlations that make electrons heavier are left out."], "values": {"plasma_frequency_eV": 3.38, "rms_fermi_velocity_1e5_m_per_s": 4.65, "resistivity_times_mean_free_path_1e-16_ohm_m2": 20.7, "lowest_plasma_frequency_eV": 3.2, "highest_plasma_frequency_eV": 3.73, "resistivity_times_mean_free_path_along_best_axis_1e-16_ohm_m2": 16.3, "resistivity_times_mean_free_path_along_worst_axis_1e-16_ohm_m2": 24.0}, "structure": {"cell": {"a": 5.303, "c": 5.782}, "sites": [["La", "2d", "1/3", "2/3", 0.1966], ["Ni", "6i", 0.1675, 0.8325, 0.671], ["Al", "1a", 0, 0, 0]], "relaxed_in": "r²SCAN", "starting_structure": "a guess, made by putting other elements into a known structure and scaling its cell"}, "ground_state": {"method": "r²SCAN", "program": "dft", "energy_above_hull_meV_per_atom": 104, "magnetic_order": "none"}, "notes_on_the_results": {"notes": ["The plasma frequency is 3.20 eV in the ab plane and 3.73 along c, with a root mean square of 3.38. On their own k-mesh, these sums have 0.32 states per eV and atom at the Fermi level.", "The resistivity times λ is 24.0 × 10⁻¹⁶ Ω m² in the ab plane and 16.3 along c, with a harmonic mean of 20.7."]}, "run_times": {"this_property": ["r²SCAN single point with band energies (9 atoms, 448 k-points, bands at 72 k-points): 17 s on 4 vCPUs (AMD EPYC).", "r²SCAN single point with band energies, 4 runs (9 atoms, 448 k-points): from 9 s (bands at 185 k-points) to 20 s (bands at 320 k-points) on 16 vCPUs, summing to 51 s.", "BoltzTraP2, band interpolation and Boltzmann transport, 3 runs (9 atoms, 7 bands): from 6 s (72 irreducible k-points) to 6 s (465 irreducible k-points) on 4 vCPUs (AMD EPYC), summing to 18 s.", "Together these used 16 vCPU-minutes."]}}